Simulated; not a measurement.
{"material": "amorphous Ge₁₇Te₈₃", "family": "chalcogenide glasses", "design": {"Ge": 17, "As": 0, "Sb": 0, "Si": 0, "Ga": 0, "chalcogens": {"Te": 100}}, "nominal_atomic_percent": {"Ge": 17, "Te": 83.0}, "method": "One small cell of this glass, which a learned potential quenched from the melt. r²SCAN-D3 in the DFT code relaxed the atoms without spin, in a cell whose volume the potential had set, and HSE06 was run on the result. A gap lies between a cell's highest filled and lowest empty levels at Γ. The gap without tail states leaves about four orbitals per hundred atoms out of each band. The formation energy is from the elements' crystals, with no correction. The quench is many orders of magnitude faster than any real melt's, and the glass has no hydrogen or pores, so a deposited film may be denser or lighter. This composition may crystallise or unmix when it is really melted. In tests r²SCAN-D3 lowered the potential's resting cells by 20 to 75 meV/atom, so the potential's structures are approximate.", "check_against_measurements": "None of these values has been checked against measurements.", "atoms_in_the_cell": {"Ge": 13, "Te": 65}, "shows_crystalline_order": false, "formation_energy_ev_per_atom": 0.087, "r2scan_gap_ev": 0.174, "r2scan_gap_without_tail_states_ev": 0.911, "hse06_gap_ev": 0.299, "hse06_gap_without_tail_states_ev": 1.239, "relaxation": {"converged": true, "steps": 25, "energy_change_ev": -3.183, "largest_force_left_ev_per_angstrom": 0.041}, "structure_from_the_learned_potential": {"cubic_cell_side_angstrom": 14.119, "positions_angstrom": {"Ge": [[11.266, 5.548, 12.984], [6.656, 14.107, 10.926], [11.6, 12.274, 12.379], [10.063, 2.515, 1.301], [6.057, 3.757, 3.27], [0.778, 7.195, 7.798], [13.902, 4.859, 10.413], [11.901, 8.093, 9.953], [12.786, 1.884, 12.544], [12.781, 12.763, 5.676], [9.926, 10.74, 6.309], [6.377, 2.379, 13.995], [9.787, 4.147, 3.324]], "Te": [[11.822, 5.81, 3.265], [8.59, 12.036, 4.449], [4.53, 3.725, 1.157], [10.12, 10.92, 10.699], [14.01, 12.407, 11.385], [5.485, 13.215, 8.753], [2.796, 10.358, 6.99], [11.583, 10.839, 0.424], [5.445, 7.845, 5.384], [2.829, 1.109, 3.129], [3.39, 6.653, 11.692], [1.814, 10.209, 0.964], [4.961, 4.478, 5.543], [13.452, 7.021, 11.992], [13.457, 0.487, 9.766], [0.261, 12.486, 1.135], [6.421, 10.036, 11.113], [0.812, 13.893, 6.657], [5.982, 11.74, 5.37], [1.375, 3.362, 7.006], [13.675, 10.551, 4.618], [0.686, 9.613, 8.704], [1.63, 7.274, 5.321], [11.448, 9.018, 5.054], [9.364, 3.267, 5.829], [9.06, 5.03, 8.841], [3.896, 2.141, 6.524], [9.518, 6.943, 10.927], [11.503, 3.554, 10.883], [8.549, 3.789, 13.608], [14.024, 8.26, 1.528], [11.367, 13.921, 3.764], [8.529, 9.256, 7.913], [11.304, 12.358, 7.785], [8.876, 0.946, 9.917], [7.563, 0.958, 7.475], [3.694, 7.129, 2.368], [1.507, 6.056, 0.973], [2.333, 12.874, 4.548], [3.138, 12.617, 10.299], [2.343, 0.155, 0.589], [12.89, 2.12, 4.033], [6.292, 5.216, 8.88], [6.093, 6.047, 11.523], [12.49, 6.18, 8.039], [6.913, 9.745, 1.751], [11.959, 2.662, 6.615], [1.267, 3.34, 12.317], [2.497, 5.629, 9.148], [8.209, 7.615, 5.654], [4.825, 11.212, 2.885], [0.883, 4.697, 4.591], [1.897, 1.694, 10.173], [12.474, 3.598, 0.604], [3.658, 10.052, 11.257], [9.652, 9.261, 13.083], [6.797, 12.269, 12.795], [10.434, 0.389, 12.975], [7.73, 5.711, 2.856], [10.524, 7.185, 1.158], [4.768, 8.667, 7.984], [6.891, 0.194, 1.239], [5.298, 8.031, 0.274], [5.163, 1.962, 11.724], [7.24, 1.459, 3.72]]}}, "structure_relaxed_by_dft": {"cubic_cell_side_angstrom": 14.119, "positions_angstrom": {"Ge": [[11.29, 5.652, 13.099], [6.674, 13.835, 11.052], [11.469, 12.348, 12.321], [10.257, 2.693, 1.479], [6.423, 3.799, 3.537], [0.616, 7.239, 7.696], [0.021, 4.65, 10.674], [12.114, 8.056, 9.722], [12.667, 1.724, 12.237], [12.778, 12.601, 5.479], [9.542, 10.975, 6.105], [6.478, 2.425, 0.055], [10.164, 4.458, 3.366]], "Te": [[12.236, 6.056, 3.429], [8.614, 12.089, 3.903], [4.694, 3.639, 1.551], [10.06, 10.955, 10.575], [14.05, 12.219, 11.642], [5.163, 12.886, 9.134], [2.82, 10.317, 7.279], [10.906, 11.049, 0.391], [5.221, 7.668, 5.57], [3.364, 0.48, 3.159], [2.965, 6.358, 11.953], [1.447, 11.014, 0.033], [5.47, 4.135, 5.998], [13.549, 6.873, 11.956], [13.351, 14.034, 9.517], [13.915, 12.87, 1.519], [6.463, 9.371, 11.854], [0.97, 13.274, 6.54], [5.97, 12.415, 4.746], [1.5, 3.2, 6.975], [13.037, 10.344, 4.248], [0.578, 9.609, 8.82], [1.812, 7.388, 5.373], [10.695, 8.894, 5.081], [9.688, 3.435, 5.76], [8.848, 4.749, 9.816], [5.01, 1.654, 7.071], [9.471, 7.494, 9.962], [11.94, 3.378, 10.153], [8.647, 3.785, 13.729], [13.574, 9.072, 0.68], [11.799, 0.109, 3.611], [7.658, 10.15, 7.661], [11.023, 12.698, 7.399], [8.817, 0.725, 9.862], [7.529, 0.457, 7.274], [3.259, 7.923, 2.582], [1.203, 6.857, 1.161], [2.424, 12.323, 4.34], [3.323, 12.302, 11.168], [1.372, 0.915, 1.148], [13.314, 2.428, 3.911], [6.206, 5.22, 9.154], [5.697, 5.886, 11.848], [12.37, 6.273, 7.782], [6.984, 9.431, 2.097], [12.419, 2.878, 6.493], [1.593, 2.965, 11.956], [2.101, 5.367, 9.06], [7.955, 7.747, 6.258], [5.239, 11.61, 2.21], [1.561, 4.703, 4.589], [1.628, 1.309, 9.742], [12.521, 3.609, 0.243], [3.605, 9.569, 11.267], [9.809, 9.059, 12.645], [6.855, 11.978, 12.904], [10.233, 0.531, 12.7], [7.936, 5.936, 3.233], [11.052, 7.219, 1.21], [4.553, 8.329, 8.252], [7.087, 0.235, 1.314], [5.104, 8.31, 0.409], [5.256, 1.77, 11.979], [7.857, 1.559, 3.668]]}}, "run_times": ["a learned potential's quench at 0.5 K/ps in LAMMPS, 4 melts to a run, 4 runs (400 atoms): 4,110 to 4,309 s each on 4 vCPUs (Intel Xeon).", "a learned potential's quench of 6 small cells in LAMMPS (81 atoms): 181 s on 4 vCPUs (AMD EPYC).", "r²SCAN-D3 relaxation, 6 runs (78 to 82 atoms): 198 to 789 s each on 16 vCPUs (AMD EPYC, Intel Xeon).", "r²SCAN-D3 single point, 6 runs (78 to 82 atoms): 10 to 25 s each on 16 vCPUs (AMD EPYC, Intel Xeon).", "HSE06 single point, 6 runs (78 to 82 atoms): 28 to 60 s each on 16 vCPUs (AMD EPYC, Intel Xeon)."]}